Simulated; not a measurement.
{"formula": "LaPt3Sn", "space_group": "I4mm", "property": "orbital make-up of the electronic states", "method": {"name": "r²SCAN, with Löwdin's projections of the states", "program": "our DFT code", "known_error": "In our tests on 61 crystals, our DFT code and VASP agreed within 0.05 eV on a centre and 1 point on a share nine times in ten, but another choice of orbitals often changes a share by 10 to 60% of itself, and typically moves a centre by 0.1 eV, or by 0.3 for an early metal's d and 0.7 for a metal's p."}, "notes": ["Our DFT code projects the states on free atoms' orbitals, made orthogonal by Löwdin's method, and our own script averages over energy, so counts and shares are approximate.", "A shell's centre is the mean energy of the middle 80% of its filled states, over all its element's atoms, and its marks are the means around their 10% and 90% points. Its count includes its share of the bonds, so a formally empty shell has one too.", "Energies are from the Fermi level, and states are counted down to −12 eV, or −17 for La 5d, Sn 5s and Sn 5p. A shell may have gaps between its marks, so its centre is a mean and needn't be a level. Weight in a distant band can pull a mark far out, and the centre too.", "Densities of states are of both spins, and are converged to about 5%, except beside narrow peaks and in dips. Those at the Fermi level are averaged over about 0.1 eV, so beside a steep edge they take in its tail.", "The rest of the states lies in shells that aren't named, such as most elements' outer s, or in no orbital, as between the atoms. Most metals' empty p shells aren't projected on, so their neighbours' counts and shares take in part of that weight.", "The d shell of La is wide enough to take in part of the neighbours' states, so its weight in the filled states and at the Fermi level can be too high.", "The f shell of La is empty in the free atom, so its count is mixed in from other states, and its weight in the filled states and at the Fermi level depends much on the projection.", "These states are calculated without spin–orbit coupling, which would split Pt 5d and Sn 5p."], "structure": {"cell": {"a": 4.201, "c": 11.923}, "sites": [["La", "2a", 0, 0, 0], ["Pt", "2a", 0, 0, 0.4338], ["Pt", "4b", 0, 0.5, 0.284], ["Sn", "2a", 0, 0, 0.6503]], "relaxed_in": "r²SCAN", "starting_structure": "a guess, made by putting other elements into a known structure and scaling its cell"}, "values": {"filled_shells": {"La 5d": {"electrons_per_atom": 2.1, "centre_eV": -3.03, "lower_mark_eV": -6.3, "upper_mark_eV": -0.4}, "La 4f": {"electrons_per_atom": 0.2, "centre_eV": -2.17, "lower_mark_eV": -4.9, "upper_mark_eV": -0.2}, "Pt 5d": {"electrons_per_atom": 9.0, "centre_eV": -3.35, "lower_mark_eV": -5.2, "upper_mark_eV": -1.5}, "Sn 5s": {"electrons_per_atom": 1.4, "centre_eV": -8.24, "lower_mark_eV": -9.6, "upper_mark_eV": -2.5}, "Sn 5p": {"electrons_per_atom": 2.6, "centre_eV": -3.75, "lower_mark_eV": -6.0, "upper_mark_eV": -0.7}}, "states_at_the_fermi_level_per_eV_per_atom": 0.47, "mean_states_per_eV_per_atom_in_ranges_from_the_fermi_level": {"−1.5 to 0 eV": 0.56, "−0.3 to 0 eV": 0.59, "0 to 0.3 eV": 0.41, "0 to 1.5 eV": 0.5}, "shares_at_the_fermi_level_percent": {"Pt 5d": 33, "La 5d": 22, "Sn 5p": 19, "La 4f": 4, "Sn 5s": 3, "the rest": 20}, "states_at_the_fermi_level_per_eV_per_atom_of_its_element": {"La 5d": 0.51, "La 4f": 0.096, "Pt 5d": 0.26, "Sn 5s": 0.065, "Sn 5p": 0.44}}, "ground_state": {"method": "r²SCAN", "program": "our DFT code", "energy_above_hull_meV_per_atom": 85, "magnetic_order": "none"}, "notes_on_the_results": {"notes": ["Within 1.5 eV of the Fermi level the density of states, per eV and atom and averaged over about 0.1 eV, is highest (0.99) at the lower end of that range. Within 1.5 eV of the Fermi level it is lowest (0.29) at −0.55 eV.", "The remaining notes are on the crystal's structure and ground state.", "Another structure of this formula, one built by analogy with a form of LaPt₃Si, in space group P4mm, lies 40 meV per atom below the crystal."]}, "run_times": {"this_property": ["Our DFT code, r²SCAN single point with density of states (5 atoms, 9×9×9 k-mesh, 17×17×17 k-mesh for the density of states): 14 s on 16 vCPUs (AMD EPYC)."]}}